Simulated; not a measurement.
{"formula": "Sc4Ir3Ag", "space_group": "P4/mmm", "property": "orbital make-up of the electronic states", "method": {"name": "r²SCAN, with Löwdin's projections of the states", "program": "our DFT code", "known_error": "In our tests on 61 crystals, our DFT code and VASP agreed within 0.05 eV on a centre and 1 point on a share nine times in ten, but another choice of orbitals often changes a share by 10 to 60% of itself, and typically moves a centre by 0.1 eV, or by 0.3 for an early metal's d and 0.7 for a metal's p."}, "notes": ["Our DFT code projects the states on free atoms' orbitals, made orthogonal by Löwdin's method, and our own script averages over energy, so counts and shares are approximate.", "A shell's centre is the mean energy of the middle 80% of its filled states, over all its element's atoms, and its marks are the means around their 10% and 90% points. Its count includes its share of the bonds, so a formally empty shell has one too.", "Energies are from the Fermi level, and states are counted down to −12 eV, or −17 for Sc 3d. A shell may have gaps between its marks, so its centre is a mean and needn't be a level. Weight in a distant band can pull a mark far out, and the centre too.", "Densities of states are of both spins, and are converged to about 5%, except beside narrow peaks and in dips. Those at the Fermi level are averaged over about 0.1 eV, so beside a steep edge they take in its tail.", "The rest of the states lies in shells that aren't named, such as most elements' outer s, or in no orbital, as between the atoms. Most metals' empty p shells aren't projected on, so their neighbours' counts and shares take in part of that weight.", "The d shell of Sc is wide enough to take in part of the neighbours' states, so its weight in the filled states and at the Fermi level can be too high.", "These states are calculated without spin–orbit coupling, which would split Ir 5d."], "values": {"filled_shells": {"Sc 3d": {"electrons_per_atom": 1.9, "centre_eV": -2.77, "lower_mark_eV": -5.0, "upper_mark_eV": -0.6}, "Ir 5d": {"electrons_per_atom": 8.1, "centre_eV": -3.12, "lower_mark_eV": -4.5, "upper_mark_eV": -1.8}, "Ag 4d": {"electrons_per_atom": 9.8, "centre_eV": -5.34, "lower_mark_eV": -5.9, "upper_mark_eV": -4.5}}, "states_at_the_fermi_level_per_eV_per_atom": 0.34, "mean_states_per_eV_per_atom_in_ranges_from_the_fermi_level": {"−1.5 to 0 eV": 0.38, "−0.3 to 0 eV": 0.39, "0 to 0.3 eV": 0.27, "0 to 1.5 eV": 0.75}, "shares_at_the_fermi_level_percent": {"Sc 3d": 44, "Ir 5d": 19, "Ag 4d": 2, "the rest": 36}, "states_at_the_fermi_level_per_eV_per_atom_of_its_element": {"Sc 3d": 0.3, "Ir 5d": 0.17, "Ag 4d": 0.047}}, "structure": {"cell": {"a": 3.176, "c": 13.823}, "sites": [["Sc", "2g", 0, 0, 0.1185], ["Sc", "2g", 0, 0, 0.3565], ["Ir", "1c", 0.5, 0.5, 0], ["Ir", "2h", 0.5, 0.5, 0.241], ["Ag", "1d", 0.5, 0.5, 0.5]], "relaxed_in": "r²SCAN", "starting_structure": "a guess, made by putting other elements into another crystal's structure, and relaxing or resizing it with learned potentials"}, "ground_state": {"method": "r²SCAN", "program": "our DFT code", "energy_above_hull_meV_per_atom": 0, "magnetic_order": "none"}, "notes_on_the_results": {"notes": ["Within 1.5 eV of the Fermi level the density of states, per eV and atom and averaged over about 0.1 eV, is highest (1.09) at +1.00 eV. Within 1.5 eV of the Fermi level it is lowest (0.26) at +0.25 eV."]}, "run_times": {"this_property": ["Our DFT code, r²SCAN single point with density of states (8 atoms, 363 k-points, 2,205-point k-mesh for the density of states): 16 s on 16 vCPUs (AMD EPYC)."]}}